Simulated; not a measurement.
{"formula": "Fr2Pd3Te4", "space_group": "Fmmm", "property": "effective masses", "method": {"name": "r²SCAN+rVV10 without spin–orbit coupling or phonons, as the bare bands' conductivity masses, averaged over each edge's carriers at 300 K", "program": "The DFT code and BoltzTraP2 26.3.1", "known_error": "In our tests against HSE06 with spin–orbit coupling, r²SCAN's mean masses were 8% off for the electrons of 12 semiconductors and 13% off for the holes of nine, which were mostly too light."}, "notes": ["A carrier's mass is the harmonic mean over directions.", "The distance to the next band is the least at one k-point, among the states within 0.1 eV of the edge.", "Spin–orbit coupling on its heavy atoms can change the masses markedly.", "Coordinates of k are in the reciprocal axes of the conventional cell.", "The remaining notes are on the crystal's structure and ground state.", "Nearly all the compounds of Fr from which the hull is built are copies of like elements' compounds, so a missing competing phase is likelier than usual.", "Without spin–orbit coupling, a narrow gap in r²SCAN+rVV10 of a compound of Sb, Te, Hg or Tl can be too wide as well as too narrow."], "structure": {"cell": {"a": 6.916, "b": 11.971, "c": 14.639}, "sites": [["Fr", "8i", 0, 0, 0.3548], ["Pd", "4a", 0, 0, 0], ["Pd", "8e", 0.25, 0.25, 0], ["Te", "16m", 0, 0.167, 0.1175]], "relaxed_in": "r²SCAN+rVV10", "starting_structure": "a guess, made by putting other elements into another crystal's structure, with its cell estimated from like compounds, by learned potentials and a fit to DFT's volumes"}, "values": {"electron_mass_mₑ": 0.71, "electron_masses_by_direction_mₑ": {"along a": 0.47, "along c": 0.9, "along b": 1.0}, "electron_density_of_states_mass_mₑ": 1.5, "effective_density_of_conduction_states_at_300_K_per_cm3": 4.6e+19, "conduction_bottom_at": "near k = (0.43, 0.03, 1)", "distance_to_the_next_conduction_band_eV": 0.45, "hole_mass_mₑ": 0.84, "hole_masses_by_direction_mₑ": {"along b": 0.55, "along a": 0.63, "along c": 5.7}, "hole_density_of_states_mass_mₑ": 1.7, "effective_density_of_valence_states_at_300_K_per_cm3": 5.7e+19, "valence_top_at": "near k = (0.67, 0, 0)", "distance_to_the_next_valence_band_eV": 0.44}, "ground_state": {"method": "r²SCAN+rVV10", "program": "dft", "energy_above_hull_meV_per_atom": 0, "magnetic_order": "none"}, "run_times": {"this_property": ["r²SCAN+rVV10 single point with band energies, 6 runs (9 atoms, 105 k-points): from 15 s (bands at 42 k-points) to 56 s (bands at 320 k-points) on 16 vCPUs, summing to 3.5 min.", "r²SCAN+rVV10 single point with band energies (9 atoms, 105 k-points, bands at 2 k-points): 50 s on 4 vCPUs (Intel Xeon).", "BoltzTraP2, band interpolation and Boltzmann transport (9 atoms, 4 bands, 680 irreducible k-points): 21 s on 4 vCPUs (AMD EPYC).", "Together these used 60 vCPU-minutes."]}}